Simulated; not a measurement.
{"series": "Wet etching of SiH(SiH₃)₂–SiH₃ by HF₂⁻", "what_changes": "the number of explicit waters", "about": "These values are gathered from the members' own records, and the series may have further members that aren't given here. A pair of members is compared in the methods that have both. The methods disagree on it if two put it in opposite orders, each by more than any stated margin, and it's otherwise too close to tell if one is within that margin. Signs are counted likewise. A percentage is null where the mean size is within the margin. Agreement between methods doesn't show that they're right.", "quantities": [{"quantity": "the free-energy barrier at 25 °C, in kJ/mol, as the largest rise from the separate reactants, their complex or an intermediate", "methods_and_checks": ["Each cluster is a free molecule, whose name gives the bond that breaks after a dash, or as atoms 1 and 2 of its SMILES, and one step's rate isn't a film's etch rate. The functionals' values are def2-TZVPD single points by PySCF 2.15.1, in SMD water unless another continuum is named, on B3LYP-D4's structures, which a learned potential proposed, and with B3LYP-D4's vibrations. Any CCSD(T) is Psi4 1.11's DLPNO, with MP2's correction to the basis limit and ωB97M-V's solvation. The separate reactants are the cluster alone, and the etchant with its waters, each at 1 mol/L but for water, which is pure. Every method's barrier is along the path whose top is the lowest found by ωB97M-V, though it may start from a minimum beside that path, and every method's highest free energy is on that same path, which needn't be the lowest by the other methods. These calculations missed their check against measurements. ωB97M-V's barriers are 13 kJ/mol (17%) off on average for molecules in water, and order 49 of 53 clearly different pairs rightly, but its differences are about as far off as the measured ones are large. Against films' etch rates it's 27 kJ/mol (30%) off for Si, Ge and their compounds, and 44 (54%) too low for metals' oxides. It orders only 24 of 35 clear pairs of films rightly, and wrongly makes nitride faster than silica in dilute HF, and Ge slower than Si in H₂O₂.", {"for": ["no further water molecules", "1 further water molecule"], "about": "The continuum alone hydrates a small ion too weakly, so with few waters the separate reactants lie too high, by tens of kJ/mol where there are none, and the levels above them are too low. The barrier can still be much higher, with so little water to carry a proton or hydrate the group that leaves."}], "members": [{"member": "no further water molecules", "note": "Direct. Its record lists a doubt.", "ωB97M-V": 83.5, "PBE0-D3(BJ)": 91.9, "r²SCAN-D4": 87.1, "LC-ωPBE-D3(BJ)": 105.4, "CCSD(T)": 92.3, "ωB97M-V in C-PCM": 84.3}, {"member": "1 further water molecule", "note": "Associative. Its record lists a doubt.", "ωB97M-V": 115.5, "PBE0-D3(BJ)": 127.1, "r²SCAN-D4": 121.8, "LC-ωPBE-D3(BJ)": 140.0, "CCSD(T)": 125.9, "ωB97M-V in C-PCM": 114.3}, {"member": "2 further water molecules", "note": "Associative.", "ωB97M-V": 112.6, "PBE0-D3(BJ)": 122.6, "r²SCAN-D4": 116.2, "LC-ωPBE-D3(BJ)": 131.5, "CCSD(T)": 129.9, "ωB97M-V in C-PCM": 116.7}, {"member": "3 further water molecules", "note": "Associative.", "ωB97M-V": 118.3, "PBE0-D3(BJ)": 127.9, "r²SCAN-D4": 119.4, "LC-ωPBE-D3(BJ)": 137.2, "CCSD(T)": 135.3, "ωB97M-V in C-PCM": 118.2}, {"member": "4 further water molecules", "note": "Associative.", "ωB97M-V": 128.6, "PBE0-D3(BJ)": 135.3, "r²SCAN-D4": 121.1, "LC-ωPBE-D3(BJ)": 143.7, "ωB97M-V in C-PCM": 126.4}, {"member": "6 further water molecules", "note": "Associative. Its record lists a doubt.", "ωB97M-V": 123.8, "PBE0-D3(BJ)": 139.5, "r²SCAN-D4": 136.6, "LC-ωPBE-D3(BJ)": 144.3, "ωB97M-V in C-PCM": 127.5}], "agreement": {"margin": 4.0, "all methods": {"on_each_member's_sign": {"agree": 6, "disagree": 0}, "on_each_pair's_order": {"agree": 9, "disagree": 1, "too_close_to_tell": 5}}, "PBE0-D3(BJ) against ωB97M-V": {"on_each_member's_sign": {"agree": 6, "disagree": 0}, "on_each_pair's_order": {"agree": 12, "disagree": 1, "too_close_to_tell": 2}, "mean_difference": 10.3, "mean_absolute_difference_as_percent_of_the_mean_size": 9.1, "mean_absolute_difference_in_changes_between_members_as_percent_of_their_mean_size": 21.0}, "r²SCAN-D4 against ωB97M-V": {"on_each_member's_sign": {"agree": 6, "disagree": 0}, "on_each_pair's_order": {"agree": 9, "disagree": 1, "too_close_to_tell": 5}, "mean_difference": 3.32, "mean_absolute_difference_as_percent_of_the_mean_size": 5.1, "mean_absolute_difference_in_changes_between_members_as_percent_of_their_mean_size": 44.7}, "LC-ωPBE-D3(BJ) against ωB97M-V": {"on_each_member's_sign": {"agree": 6, "disagree": 0}, "on_each_pair's_order": {"agree": 11, "disagree": 0, "too_close_to_tell": 4}, "mean_difference": 20.0, "mean_absolute_difference_as_percent_of_the_mean_size": 17.6, "mean_absolute_difference_in_changes_between_members_as_percent_of_their_mean_size": 22.0}, "ωB97M-V in C-PCM against ωB97M-V": {"on_each_member's_sign": {"agree": 6, "disagree": 0}, "on_each_pair's_order": {"agree": 11, "disagree": 0, "too_close_to_tell": 4}, "mean_difference": 0.85, "mean_absolute_difference_as_percent_of_the_mean_size": 1.8, "mean_absolute_difference_in_changes_between_members_as_percent_of_their_mean_size": 18.0}, "CCSD(T) against ωB97M-V": {"on_each_member's_sign": {"agree": 4, "disagree": 0}, "on_each_pair's_order": {"agree": 4, "disagree": 0, "too_close_to_tell": 2}, "mean_difference": 13.4, "mean_absolute_difference_as_percent_of_the_mean_size": 12.4, "mean_absolute_difference_in_changes_between_members_as_percent_of_their_mean_size": 29.9}}}, {"quantity": "the path's highest free energy above the separate reactants at 25 °C, in kJ/mol", "methods_and_checks": ["Each cluster is a free molecule, whose name gives the bond that breaks after a dash, or as atoms 1 and 2 of its SMILES, and one step's rate isn't a film's etch rate. The functionals' values are def2-TZVPD single points by PySCF 2.15.1, in SMD water unless another continuum is named, on B3LYP-D4's structures, which a learned potential proposed, and with B3LYP-D4's vibrations. Any CCSD(T) is Psi4 1.11's DLPNO, with MP2's correction to the basis limit and ωB97M-V's solvation. The separate reactants are the cluster alone, and the etchant with its waters, each at 1 mol/L but for water, which is pure. Every method's barrier is along the path whose top is the lowest found by ωB97M-V, though it may start from a minimum beside that path, and every method's highest free energy is on that same path, which needn't be the lowest by the other methods. These calculations missed their check against measurements. ωB97M-V's barriers are 13 kJ/mol (17%) off on average for molecules in water, and order 49 of 53 clearly different pairs rightly, but its differences are about as far off as the measured ones are large. Against films' etch rates it's 27 kJ/mol (30%) off for Si, Ge and their compounds, and 44 (54%) too low for metals' oxides. It orders only 24 of 35 clear pairs of films rightly, and wrongly makes nitride faster than silica in dilute HF, and Ge slower than Si in H₂O₂.", {"for": ["no further water molecules", "1 further water molecule"], "about": "The continuum alone hydrates a small ion too weakly, so with few waters the separate reactants lie too high, by tens of kJ/mol where there are none, and the levels above them are too low. The barrier can still be much higher, with so little water to carry a proton or hydrate the group that leaves."}], "members": [{"member": "no further water molecules", "ωB97M-V": 83.5, "PBE0-D3(BJ)": 91.9, "r²SCAN-D4": 87.1, "LC-ωPBE-D3(BJ)": 105.4, "CCSD(T)": 92.3, "ωB97M-V in C-PCM": 84.3}, {"member": "1 further water molecule", "ωB97M-V": 115.5, "PBE0-D3(BJ)": 127.1, "r²SCAN-D4": 121.8, "LC-ωPBE-D3(BJ)": 140.0, "CCSD(T)": 125.9, "ωB97M-V in C-PCM": 114.3}, {"member": "2 further water molecules", "ωB97M-V": 112.6, "PBE0-D3(BJ)": 122.6, "r²SCAN-D4": 116.2, "LC-ωPBE-D3(BJ)": 131.5, "CCSD(T)": 129.9, "ωB97M-V in C-PCM": 116.7}, {"member": "3 further water molecules", "ωB97M-V": 118.3, "PBE0-D3(BJ)": 127.9, "r²SCAN-D4": 119.4, "LC-ωPBE-D3(BJ)": 137.2, "CCSD(T)": 135.3, "ωB97M-V in C-PCM": 118.2}, {"member": "4 further water molecules", "ωB97M-V": 128.6, "PBE0-D3(BJ)": 135.3, "r²SCAN-D4": 121.1, "LC-ωPBE-D3(BJ)": 143.7, "ωB97M-V in C-PCM": 126.4}, {"member": "6 further water molecules", "ωB97M-V": 123.8, "PBE0-D3(BJ)": 139.5, "r²SCAN-D4": 136.6, "LC-ωPBE-D3(BJ)": 144.3, "ωB97M-V in C-PCM": 127.5}], "agreement": {"margin": 4.0, "all methods": {"on_each_member's_sign": {"agree": 6, "disagree": 0}, "on_each_pair's_order": {"agree": 9, "disagree": 1, "too_close_to_tell": 5}}, "PBE0-D3(BJ) against ωB97M-V": {"on_each_member's_sign": {"agree": 6, "disagree": 0}, "on_each_pair's_order": {"agree": 12, "disagree": 1, "too_close_to_tell": 2}, "mean_difference": 10.3, "mean_absolute_difference_as_percent_of_the_mean_size": 9.1, "mean_absolute_difference_in_changes_between_members_as_percent_of_their_mean_size": 21.0}, "r²SCAN-D4 against ωB97M-V": {"on_each_member's_sign": {"agree": 6, "disagree": 0}, "on_each_pair's_order": {"agree": 9, "disagree": 1, "too_close_to_tell": 5}, "mean_difference": 3.32, "mean_absolute_difference_as_percent_of_the_mean_size": 5.1, "mean_absolute_difference_in_changes_between_members_as_percent_of_their_mean_size": 44.7}, "LC-ωPBE-D3(BJ) against ωB97M-V": {"on_each_member's_sign": {"agree": 6, "disagree": 0}, "on_each_pair's_order": {"agree": 11, "disagree": 0, "too_close_to_tell": 4}, "mean_difference": 20.0, "mean_absolute_difference_as_percent_of_the_mean_size": 17.6, "mean_absolute_difference_in_changes_between_members_as_percent_of_their_mean_size": 22.0}, "ωB97M-V in C-PCM against ωB97M-V": {"on_each_member's_sign": {"agree": 6, "disagree": 0}, "on_each_pair's_order": {"agree": 11, "disagree": 0, "too_close_to_tell": 4}, "mean_difference": 0.85, "mean_absolute_difference_as_percent_of_the_mean_size": 1.8, "mean_absolute_difference_in_changes_between_members_as_percent_of_their_mean_size": 18.0}, "CCSD(T) against ωB97M-V": {"on_each_member's_sign": {"agree": 4, "disagree": 0}, "on_each_pair's_order": {"agree": 4, "disagree": 0, "too_close_to_tell": 2}, "mean_difference": 13.4, "mean_absolute_difference_as_percent_of_the_mean_size": 12.4, "mean_absolute_difference_in_changes_between_members_as_percent_of_their_mean_size": 29.9}}}]}